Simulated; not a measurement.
{"subject": "Segregation of Sn to the Σ5 (001) twist boundary of Ir (fcc)", "series": ["Guests at the Σ5 (001) twist boundary of Ir (fcc), in which the guest changes", "Sn at the grain boundaries of Ir (fcc), in which the boundary changes", "Sn at the Σ5 (001) twist boundary of fcc metals, in which the host changes"], "method": "Plane-wave PAW r²SCAN, at a cutoff of 570 eV, with no spin–orbit coupling, zero-point energy or entropy. The periodic cell has 140 sites and one guest for every 0.74 nm² of the boundary, 8.6 Å from its images. Its size is fixed, and its second boundary, whose atoms are held, is 13.7 Å away. The learned potential PET-MAD proposed forms at the boundary from 35 starts. r²SCAN relaxed 7 of those forms, mostly the likeliest to be lowest. The perfect crystal, in a cell of 108 sites, was searched likewise. The starts had the guest both on sites and in holes, and an atom that it replaces goes to the perfect crystal. The boundary has more symmetry than the whole cell, so some of the forms that were relaxed may be near copies. Only the lowest of any that match is listed. A guest beside a vacancy wasn't tried, and a large one may lie lower there. Relaxations ran to 0.015 eV/Å, looser than the program's default, on 5 k-points with a Gaussian smearing of 0.25 eV. Each energy is a single point on 28 k-points, at a smearing of 0.15 eV, with a search for lower electronic states, extrapolated to no smearing. In those the program solves a few k-points and interpolates to the rest, which isn't its default, and the search's trials take a coarser mesh. The other cells' meshes are about as dense. The other methods are such single points on r²SCAN's lowest structures, scaled to their own volume of Ir: PBEsol (330 eV, lengths × 0.9959) and RPBE (330 eV, lengths × 1.011). Neighbours are an element's atoms up to 1.25 times as far as its nearest. A segregation energy is a form's energy less that of the guest's lowest form in the perfect crystal, so a negative one means that the boundary binds it. Whether the guest would dissolve or precipitate isn't tested.", "known_errors": "In our tests on 14 cases in metals, twice the area moved the lowest segregation energy by 0.04 eV on average (6% of the mean size, and at most 0.20 eV), and the change in the work of separation by 0.05 eV on average (5% of the mean size, and at most 0.39 eV). Harder searches on other potentials found a form over 0.05 eV lower, in the bulk or at the boundary, in none of 40 random cases, and on the faces in 1 of 40.", "lab_check": "This sort missed its lab check, of segregation energies in metals. Differences between guests' enthalpies in one metal were off by 0.43 eV, or 139% of their measured size. The median of three of our higher-energy boundaries stood for a polycrystal. Ours is the lowest site's energy at 0 K, while a measurement is made hot, and averages over many sites.", "clean_boundary": {"method": "r²SCAN", "crystal": "fcc", "sigma": 5, "disorientation_deg": 36.87, "energy_J_m2": 1.34, "excess_volume_A": 0.26, "work_of_separation_J_m2": 4.97, "roomiest_hole_radius_A": 2.02, "roomiest_hole_radius_in_the_bulk_A": 1.92, "repeat_in_coincidence_cells": 1, "found_by": "A search of 1,067 trials on interatomic potentials, ranked by the learned PET-MAD, varied the grains' slide, the boundary's number of atoms and its repeat, at the crystal's composition. r²SCAN relaxed the lowest candidates, and this is the lowest of those that ended soundly, or the simplest that ties with it."}, "in_the_perfect_crystal": [{"form": "in place of Ir", "r²SCAN": {"site_without_the_guest": {"neighbours": "12 Ir at a mean 2.72 Å", "Voronoi_volume_A3": 14.2}, "guest_to_neighbours_A": {"Ir": [2.76, 2.76, 2.76, 2.76, 2.76, 2.76, 2.76, 2.76, 2.76, 2.76, 2.76, 2.76]}, "guest_Voronoi_volume_A3": 14.9, "largest_move_of_the_host_A": 0.04, "guest_Bader_charge_e": 1.2}}], "at_the_boundary": [{"form": "in place of Ir, 0.9 Å from the plane (the roomiest site)", "r²SCAN": {"site_without_the_guest": {"neighbours": "12 Ir at a mean 2.80 Å", "Voronoi_volume_A3": 15.9}, "guest_to_neighbours_A": {"Ir": [2.8, 2.8, 2.8, 2.81, 2.82, 2.82, 2.82, 2.83, 2.91, 2.91, 2.91, 2.91]}, "guest_Voronoi_volume_A3": 16.6, "largest_move_of_the_host_A": 0.05, "guest_Bader_charge_e": 1.11, "segregation_energy_eV": -0.86}}, {"form": "in place of Ir, 1.2 Å from the plane", "r²SCAN": {"site_without_the_guest": {"neighbours": "10 Ir at a mean 2.68 Å", "Voronoi_volume_A3": 15.0}, "guest_to_neighbours_A": {"Ir": [2.54, 2.73, 2.74, 2.76, 2.77, 2.77, 2.78, 2.78, 2.79, 2.84]}, "guest_Voronoi_volume_A3": 16.1, "largest_move_of_the_host_A": 0.1, "guest_Bader_charge_e": 1.1, "segregation_energy_eV": -0.65}}, {"form": "in place of Ir, 3.0 Å from the plane (the tightest site)", "r²SCAN": {"site_without_the_guest": {"neighbours": "12 Ir at a mean 2.70 Å", "Voronoi_volume_A3": 13.9}, "guest_to_neighbours_A": {"Ir": [2.73, 2.73, 2.73, 2.73, 2.74, 2.74, 2.74, 2.74, 2.77, 2.77, 2.77, 2.77]}, "guest_Voronoi_volume_A3": 14.7, "largest_move_of_the_host_A": 0.06, "guest_Bader_charge_e": 1.2, "segregation_energy_eV": 0.17}}], "lowest_form": {"segregation_energy_eV": {"r²SCAN": -0.86, "PBEsol": -0.93, "RPBE": -0.86}, "agreement": "The methods agree on the sign. In r²SCAN, PBEsol and RPBE the boundary binds the guest. They span 0.07 eV, or 8% of the largest."}, "cohesion": {"method": "The cell is parted at the weakest cut that was found for the clean boundary (others may be as weak) by 13 Å of vacuum, with a dipole correction, and relaxed. The change in the work of separation is the guest's energy on the faces less that in its lowest form at the boundary (Rice and Wang's measure), so a positive one strengthens it and a negative one embrittles it. This is ideal brittle parting, with no plasticity, and it matters only as far as the guest gathers there. r²SCAN relaxed 2 of the potential's forms on the faces.", "lab_check": "This sort passed its lab check, of the sign of a guest's effect on cohesion in metals. Most of those measurements are loose, and the size of the change is unchecked.", "with_the_guest_in_its_lowest_form_on_or_just_under_either_face": {"form": "added, 2.0 Å beyond the outermost plane of a face", "r²SCAN": {"guest_to_neighbours_A": {"Ir": [2.74, 2.74, 2.74, 2.74]}, "largest_move_of_the_host_A": 0.04, "guest_Bader_charge_e": 0.63, "change_in_work_function_eV": -0.42, "segregation_energy_eV": -2.95}, "change_in_work_of_separation_eV_per_guest": {"r²SCAN": -2.09, "PBEsol": -2.05, "RPBE": -1.98}, "at_this_coverage": {"r²SCAN": {"J_m2": -0.45, "percent_of_the_clean_work": -9.1}}, "agreement": "The methods agree on the sign. In r²SCAN, PBEsol and RPBE it lowers the work of separation of the boundary. They span 0.11 eV, or 5% of the largest."}, "with_the_guest_left_where_that_cut_finds_it": {"form": "in place of Ir, 0.6 Å beyond the outermost plane of a face", "r²SCAN": {"site_without_the_guest": {"neighbours": "8 Ir at a mean 2.68 Å"}, "guest_off_that_site_A": 0.61, "guest_to_neighbours_A": {"Ir": [2.81, 2.81, 2.81, 2.81, 3.09, 3.09, 3.09, 3.09]}, "largest_move_of_the_host_A": 0.03, "guest_Bader_charge_e": 0.74, "change_in_work_function_eV": -0.27, "segregation_energy_eV": -2.47}, "change_in_work_of_separation_eV_per_guest": {"r²SCAN": -1.61, "PBEsol": -1.64, "RPBE": -1.5}, "at_this_coverage": {"r²SCAN": {"J_m2": -0.35, "percent_of_the_clean_work": -7.0}}, "agreement": "The methods agree on the sign. In r²SCAN, PBEsol and RPBE it lowers the work of this parting, which isn't the easiest. They span 0.14 eV, or 9% of the largest."}}, "structure": {"about": "The lowest form at the boundary, relaxed in r²SCAN, in Å, from the guest outwards. The boundary is normal to z.", "cell": [[6.079, 6.079, 0.0], [-6.079, 6.079, 0.0], [-1.223, -2.433, 27.438]], "atoms": "Sn 0.00 0.00 0.00; Ir -2.49 -1.24 -0.31; Ir -1.24 2.49 -0.31; Ir 1.24 -2.49 -0.31; Ir 2.50 1.24 -0.31; Ir 1.82 0.61 2.06; Ir 0.61 -1.83 2.06; Ir -1.83 -0.61 2.06; Ir -0.62 1.83 2.06; Ir -0.61 -1.82 -2.18; Ir 0.61 1.83 -2.18; Ir -1.83 0.61 -2.18; Ir 1.83 -0.61 -2.18; Ir -3.62 1.21 -0.33; Ir -1.21 -3.63 -0.33; Ir 3.63 -1.21 -0.33; Ir 1.21 3.63 -0.33; Ir -0.01 0.00 3.90; Ir 0.00 0.00 -4.10; Ir 3.03 -3.04 1.71; Ir -3.05 -3.04 1.70; Ir 2.43 -1.23 3.87; Ir -1.24 -2.44 3.86; Ir 1.22 2.44 3.86; Ir -2.45 1.22 3.87; Ir 4.26 -0.59 2.02; Ir 0.59 4.27 2.02; Ir -0.61 -4.27 2.02; Ir -4.28 0.60 2.02; Ir 0.61 -4.27 -2.17; Ir -4.27 -0.61 -2.17; Ir -0.61 4.27 -2.17; Ir 4.27 0.61 -2.17; Ir -3.04 3.04 -2.20; Ir 3.04 3.04 -2.20; Ir -2.43 -1.20 -4.10; Ir 2.43 1.20 -4.10; Ir -1.20 2.43 -4.10; Ir 1.20 -2.43 -4.10; Ir 3.65 1.22 3.87; Ir -1.23 3.66 3.87; Ir 1.22 -3.66 3.87; Ir -3.67 -1.22 3.87; Ir 3.66 -1.21 -4.10; Ir -3.66 1.21 -4.11; Ir -1.21 -3.66 -4.10; Ir 1.21 3.66 -4.10; Ir -6.08 0.00 -0.01; Ir 0.60 -1.84 5.80; Ir -0.61 1.84 5.80; Ir -1.84 -0.60 5.80; Ir 1.83 0.60 5.80; Ir -0.62 -1.82 -6.02; Ir 0.62 1.82 -6.02; Ir 1.82 -0.62 -6.02; Ir -1.82 0.62 -6.02; Ir 4.24 -0.61 5.80; Ir 3.03 -3.04 5.79; Ir -0.62 -4.25 5.80; Ir 0.60 4.25 5.80; Ir -3.05 -3.04 5.79; Ir 0.00 -6.08 3.90; Ir -4.26 0.61 5.80; Ir 0.00 6.08 -4.11; Ir 3.04 3.04 -6.02; Ir -3.04 3.04 -6.02; Ir -4.26 -0.62 -6.02; Ir 0.63 -4.26 -6.02; Ir -0.63 4.26 -6.02; Ir 4.26 0.63 -6.02; Ir 0.00 -0.01 7.72; Ir 0.00 0.00 -7.94; Ir -1.22 -2.42 7.71; Ir 1.20 2.42 7.72; Ir 2.43 -1.21 7.72; Ir -2.43 1.22 7.72; Ir 1.20 -2.43 -7.94; Ir -1.20 2.44 -7.94; Ir -2.43 -1.20 -7.94; Ir 2.43 1.21 -7.94; Ir -1.22 3.65 7.71; Ir 3.65 1.23 7.72; Ir -3.65 -1.22 7.72; Ir 1.20 -3.66 7.72; Ir -3.64 1.20 -7.94; Ir -1.20 -3.64 -7.94; Ir 3.64 -1.20 -7.94; Ir 1.20 3.64 -7.94; Ir -0.61 1.81 9.64; Ir -1.83 -0.60 9.64; Ir 0.61 -1.83 9.64; Ir 1.82 0.61 9.64; Ir 0.00 -6.09 7.73; Ir 0.00 6.08 -7.94; Ir -0.60 -1.81 -9.87; Ir -1.81 0.61 -9.87; Ir 1.81 -0.60 -9.87; Ir 0.60 1.81 -9.88; Ir 3.02 -3.04 9.63; Ir 4.25 -0.60 9.64; Ir -3.06 -3.04 9.63; Ir -0.62 -4.27 9.64; Ir -4.26 0.61 9.64; Ir -3.04 3.04 -9.84; Ir 3.04 3.04 -9.84; Ir 4.27 0.61 -9.87; Ir -0.61 4.27 -9.88; Ir 0.61 -4.27 -9.88; Ir -5.46 -1.83 9.64; Ir 1.81 5.47 -9.87; Ir 0.01 0.00 11.58; Ir -1.22 -2.43 11.53; Ir 2.43 -1.20 11.57; Ir 1.21 2.42 11.57; Ir -2.45 1.21 11.57; Ir 0.00 0.00 -12.01; Ir 1.23 -2.44 -11.70; Ir -2.45 -1.23 -11.70; Ir -1.23 2.45 -11.70; Ir 2.44 1.23 -11.70; Ir -1.22 3.65 11.53; Ir -3.65 -1.21 11.57; Ir 1.21 -3.66 11.57; Ir 3.63 -1.23 -11.70; Ir 1.23 3.64 -11.70; Ir -3.64 1.23 -11.70; Ir -2.45 -4.86 11.57; Ir 4.85 2.45 -11.70; Ir 0.01 -6.08 11.58; Ir 0.00 6.08 -12.01; Ir -1.82 -0.62 13.40; Ir 0.59 -1.84 13.40; Ir -0.62 1.84 13.40; Ir 1.82 0.61 13.70; Ir -0.62 -4.24 13.40; Ir -3.03 -3.03 13.40; Ir 3.05 -3.03 13.40; Ir 4.26 -0.62 13.40; Ir -4.26 0.61 13.70; Ir -5.49 -1.84 13.40"}, "run_times": ["relaxations with the learned potential PET-MAD, which propose the guest's sites, 3 runs (108 to 140 atoms): 146 to 245 s each on 16 vCPUs (AMD EPYC).", "r²SCAN relaxation, 4 runs (108 to 109 atoms): 135 to 629 s each on 8 vCPUs (AMD EPYC, Intel Xeon).", "r²SCAN single point, with a search for lower electronic states, in the DFT code, 8 runs (108 to 140 atoms): 302 to 3,232 s each on 16 vCPUs (AMD EPYC, Intel Xeon).", "r²SCAN single point, with a search for lower electronic states, in the DFT code, 3 runs (108 to 140 atoms): 38 to 82 s each on one H200.", "PBEsol stresses of the perfect crystal, for its lattice, in the DFT code (1 atoms): 5 s on 16 vCPUs (AMD EPYC).", "PBEsol single point, with a search for lower electronic states, in the DFT code, 2 runs (108 atoms): 139 to 190 s each on 8 vCPUs (AMD EPYC).", "RPBE stresses of the perfect crystal, for its lattice, in the DFT code (1 atoms): 5 s on 16 vCPUs (AMD EPYC).", "RPBE single point, with a search for lower electronic states, in the DFT code, 2 runs (108 atoms): 145 to 203 s each on 8 vCPUs (AMD EPYC).", "r²SCAN relaxation, 2 runs (140 atoms): 12 to 15 s each on one H200.", "r²SCAN relaxation, 10 runs (140 to 141 atoms): 197 to 742 s each on 16 vCPUs (AMD EPYC, Intel Xeon).", "PBEsol single point, with a search for lower electronic states, in the DFT code (140 atoms): 960 s on 16 vCPUs (Intel Xeon).", "PBEsol single point, with a search for lower electronic states, in the DFT code, 2 runs (140 atoms): 26 to 29 s each on one H200.", "RPBE single point, with a search for lower electronic states, in the DFT code (140 atoms): 435 s on 16 vCPUs (AMD EPYC).", "RPBE single point, with a search for lower electronic states, in the DFT code, 2 runs (140 atoms): 28 to 33 s each on one H200.", "r²SCAN relaxation (140 atoms): 18 s on one H100.", "r²SCAN single point, with a search for lower electronic states, in the DFT code, 2 runs (140 to 141 atoms): 98 to 99 s each on one H100.", "PBEsol single point, with a search for lower electronic states, in the DFT code, 2 runs (140 to 141 atoms): 31 to 34 s each on one H100.", "RPBE single point, with a search for lower electronic states, in the DFT code, 2 runs (140 to 141 atoms): 32 s each on one H100."]}